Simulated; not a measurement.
{"formula": "Rb2CrTe3O12", "space_group": "R-3m", "property": "magnetic ground state among collinear orders", "method": {"name": "r²SCAN", "program": "dft", "known_error": "On insulators without a U in our tests, it told rightly whether a magnet has a net moment or is an antiferromagnet in 124 of 135, missed measured ordered moments by 0.4 μB on average, and gave an order to 9 of 22 that really have none. Its competing phases and elements may have used any of our builds. Put on one zero, their energies agreed within 0.13 meV per atom in nine of ten, but about one magnetic run in fifty ended in another state."}, "notes": ["The moments are spins alone, and a site's is that within a sphere whose radius is about 0.4 of its atom's shortest bond.", "The values with spin–orbit coupling rest on a further run, with no atom moved and the spins started along c. All the others leave it out."], "caution": "Some of these results are doubtful; see the notes after them.", "values": {"magnetic_order": "antiferromagnetic", "kind_of_order_is_decided_in_this_method": true, "net_moment_μB_per_formula_unit": 0.0, "site_moments_μB": {"Cr": [1.64, -1.64]}, "with_spin_orbit": {"sizes_of_spin_moments_μB": {"Cr": 1.64}}, "without_it_on_the_same_k_points": {"sizes_of_spin_moments_μB": {"Cr": 1.64}}, "list_of_orders_from_another_structure_or_filling": [{"order": "the ground state's order (spins opposed in 1/3 of the Cr–Cr pairs at 7.04 Å)", "energy_meV_per_magnetic_atom": -63}, {"order": "spins opposed in 2/3 of the Cr–Cr pairs at 7.04 Å", "energy_meV_per_magnetic_atom": -56}, {"order": "parallel spins", "energy_meV_per_magnetic_atom": 0}, {"order": "spins opposed in all of the Cr–Cr pairs at 7.04 Å", "energy_meV_per_magnetic_atom": 71}]}, "structure": {"cell": {"a": 7.169, "c": 17.097}, "sites": [["Rb", "6c", 0, 0, 0.3691], ["Cr", "3a", 0, 0, 0], ["Te", "9d", 0.5, 0, 0.5], ["O", "18h", 0.1279, 0.8721, 0.9394], ["O", "18h", 0.1314, 0.8686, 0.1941]], "relaxed_in": "r²SCAN", "starting_structure": "a guess, made by putting other elements into another crystal's structure, and relaxing or resizing it with learned potentials"}, "ground_state": {"method": "r²SCAN", "program": "dft", "energy_above_hull_meV_per_atom": 0}, "notes_on_the_results": {"notes": ["By their coarse meshes of k-points, the list's energies can be several meV off.", "Spins are opposed in 1/3 of the Cr–Cr pairs at 7.04 Å and in 2/3 at 7.17 Å. The spins form alternating (101) layers, 5.8 Å apart. With its spins parallel, the net moment is 2.00 μB per formula unit, which counts the spin outside the spheres too.", "This is the lowest state found from 11 collinear starts. The list's distances and energies, per Cr, are from rougher runs with fewer k-points, on the structure to which parallel spins first relaxed. With the two compared states relaxed and with the full k-points, this state lies 1.5 meV per Cr below parallel spins. The list leaves out the state without moments, which lies at +1241. In the list, the states at 0 and +71 are metals.", "Parallel spins gain 82 meV per Cr on leaving the crystal's symmetry, under which the electrons share a degenerate level's orbitals equally. That comes from filling some of those orbitals rather than others, together with the distortion, and mostly from the filling if the atoms hardly move. The comparison of the orders allows for it.", "In its magnetic order, a distortion strains the crystal by up to 0.4% and shifts atoms by up to 0.03 Å, which is averaged out in the structure that is given. Before that averaging, Cr has 6 O (4 at 1.88 and 2 at 1.93 Å).", "The list is from before parallel spins gained 82 meV per Cr, so its differences hold much of that gain, and aren't couplings of the spins.", "Without a U, the gap in r²SCAN of a compound with moments on an open d shell can be several times too narrow."]}}